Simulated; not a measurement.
{"series": "Thermal ALD from Ru(chd)(CO)3 and AlCl3 and then H2", "what_changes": "the film or its face", "about": "These values are gathered from the members' own records, and the series may have further members that aren't given here. A pair of members is compared in the methods that have both. The methods disagree on it if two put it in opposite orders, each by more than any stated margin, and it's otherwise too close to tell if one is within that margin. Signs are counted likewise. A percentage is null where the mean size is within the margin. Agreement between methods doesn't show that they're right.", "quantities": [{"quantity": "the lowest temperature at which the precursor by itself goes on depositing its metal, or a carbide, nitride, oxide or phosphide of it, in K", "methods_and_checks": ["Our own mean-field simulations of thermal ALD on one face of the film, every 25 °C from 50 to 650 °C, with rate constants from plane-wave DFT: rev-vdW-DF2's structures and vibrations, and each functional's single points. Doses are 10 Pa of the precursor for 2 s and 100 Pa of each co-reactant for 10 s. optB88-vdW is close kin to rev-vdW-DF2, and RPBE has no dispersion, which can give a molecule a false barrier to landing. The model has only the film's own surface and buries free carbon only where a quantity says so, so it can miss the decomposition that ends a real window. It assumes that by-products never return, so that an uphill cycle can run, that a dose of Si or B limits itself, and that just one layer of a compound film can react in a cycle, and mixes freely. It also assumes that H and a co-reactant's own species don't crowd the precursor's, though in DFT's layers they do. Many windows rest on that, so a note gives rev-vdW-DF2's value with shared crowding where it differs. Each cycle has its own list of steps, whose choice can change a carbon-bearing precursor's growth hundreds of times, and decide whether there is any. A full layer can jam, since a step's products need their whole size in it, which can give a false lack of growth. Growth can be very sensitive to those sizes: making one residue 7% smaller cut one cycle's a hundredfold, and giving fragments that differ only in H their own sizes, in place of one, moved some onsets by over 200 K, in several functionals alike. Growth counts as the film's where it's near its composition, the precursor doesn't go on depositing with its residues, and no one foreign solid stays favoured, with over one atom a nm² of its foreign elements on the face, through all the doses (in unlimited growth, the precursor's) of the last cycle, or of most of the last ones where they swing. One usually is after some dose, so a real film may be impure. Growth doesn't count as self-limited where a longer dose of the precursor, or of a co-reactant with Al or Zn, was found to raise the deposit steeply, to several layers. All four functionals put every checked deposition from a halide, a carbonyl or RuO4 too far uphill, by about half of its enthalpy's mean size, so a lack of growth, or etching, may be false even where they agree. This model missed our pass mark against published processes (70% of each outcome right, and temperatures within 50 K, better than guessing their median and 75% in order). So did an earlier version, whose cases guided its changes. It ran at its own doses, on flat faces, and is fitted to no case, but wasn't built blind to any. Growth counted, self-limited or not, at any temperature that the paper tried, unless one foreign solid stayed favoured. The figures are rev-vdW-DF2's. Its new cases are too few for a pass. Of 6 processes that grew the metal, it grew it in 3, but all of those are just old cases with one more dose. In 6 that grew an oxide or a nitride, it grew no metal, but nothing else either. For 7 precursors, its temperatures of decomposition were a mean 219 K from the published ones (42% of the absolute temperature; +162 K with its sign), or 120 K (23%; +40 K) if their carbon can become graphite, against 85 K for guessing their median. Many of the published ones are only upper bounds, and one is disputed. On the old cases, which are no test of the changes, it grew the metal in 19 of the 24 that did (RPBE in 4, and rev-vdW-DF2 in 2 if every adsorbate crowds every other), and wrongly in 3 of the 11 that didn't. It was off by 78 K (16%; +58 K) in 18 lowest reported temperatures of growth, against 47 K for guessing, and by 267 K (50%; +255 K) in 8 of decomposition, or 126 K (24%; +37 K) with graphite, against 86 K. Temperatures outside 50 to 650 °C count as those ends, and without graphite 9 of the 15 precursors didn't decompose below 650 °C. Most of the processes that grew the metal burn the ligands of Ru, Rh or Ir, and none confirms the model's growth from a chloride, or of a silicide or an aluminide. The model also missed our pass mark on published processes for Co, Cu, Ni, Pt, W and four nitrides, with no silicide or aluminide among them. They were listed beforehand, but the model was then changed after runs on closely related cycles, and a few weren't calculated. In rev-vdW-DF2 it grew the metal in 13 of 15 that did (7 if every adsorbate crowds every other, and 4 in RPBE), though two of those were only a Cu precursor's own decomposition. The count stayed at 13 until more of nitrogen's steps were added, which made it 14, but that came after these results had been seen, so the gain is no test. It grew the metal in just 2 of 12 more that had been set aside as poorer tests. It grew a conducting nitride in 2 of 10 that did, and only from 450 °C. Of 28 that gave an oxide, another nitride or nothing, it wrongly grew the conductor in 11 (4 with that crowding), and nothing in 14. With O₂ or O₃ as the only co-reactant, all 12 processes of Co, Cu, Ni and W really gave oxides, but it gave the metal in 7. It was off by a mean 122 K (23% of the absolute temperature; +89 K with its sign) in 11 lowest reported temperatures of growth, most of all on the nitrides, against 79 K for guessing their median. In 11 temperatures of decomposition, many only bounds and none on Cu or Ni, it was off by 264 K (51%; +264 K), or 135 K (26%; +84 K) with graphite, against 66 K. Those figures count as 650 °C the 2 that didn't grow below that, and the 7 that didn't decompose (1 with graphite)."], "members": [{"member": "RuAl(100)", "note": "No temperature can be given in RPBE. Any metal from the precursor by itself grows at this compound face's rates, though it would soon cover the face, so such growth may be false. The precursor's carbon has no sink in the model's main runs, so any that stays shuts the face, and limits the growth by assumption. A lack of deposition by the precursor alone, or a window's upper end, is therefore no sign that it's stable. In the other limit, if its carbon can also become graphite with no barrier, which may be too easy, the precursor alone first goes on depositing at 425 °C in rev-vdW-DF2. Only bare C atoms and chains become graphite, so any other fragments can jam the face, and delay that by over 100 K.", "rev-vdW-DF2": 698.0, "r²SCAN+rVV10": 773.0, "optB88-vdW": 698.0}, {"member": "RuAl(110)", "note": "Any metal from the precursor by itself grows at this compound face's rates, though it would soon cover the face, so such growth may be false. The precursor's carbon has no sink in the model's main runs, so any that stays shuts the face, and limits the growth by assumption. A lack of deposition by the precursor alone, or a window's upper end, is therefore no sign that it's stable. In the other limit, if its carbon can also become graphite with no barrier, which may be too easy, the precursor alone first goes on depositing at 175 °C in rev-vdW-DF2. Only bare C atoms and chains become graphite, so any other fragments can jam the face, and delay that by over 100 K.", "rev-vdW-DF2": 473.0, "r²SCAN+rVV10": 498.0, "optB88-vdW": 423.0, "RPBE": 448.0}], "agreement": {"margin": 25.0, "all methods but RPBE": {"on_each_member's_sign": {"agree": 2, "disagree": 0}, "on_each_pair's_order": {"agree": 1, "disagree": 0}}, "all methods": {"on_each_member's_sign": {"agree": 2, "disagree": 0}, "on_each_pair's_order": {"agree": 1, "disagree": 0}}, "r²SCAN+rVV10 against rev-vdW-DF2": {"on_each_member's_sign": {"agree": 2, "disagree": 0}, "on_each_pair's_order": {"agree": 1, "disagree": 0}, "mean_difference": 50.0, "mean_absolute_difference_as_percent_of_the_mean_size": 8.5, "mean_absolute_difference_in_changes_between_members_as_percent_of_their_mean_size": 22.2}, "optB88-vdW against rev-vdW-DF2": {"on_each_member's_sign": {"agree": 2, "disagree": 0}, "on_each_pair's_order": {"agree": 1, "disagree": 0}, "mean_difference": -25.0, "mean_absolute_difference_as_percent_of_the_mean_size": 4.3, "mean_absolute_difference_in_changes_between_members_as_percent_of_their_mean_size": 22.2}}}, {"quantity": "the lowest temperature at which the precursor by itself goes on depositing if its carbon can also become graphite with no barrier, in K", "methods_and_checks": ["Our own mean-field simulations of thermal ALD on one face of the film, every 25 °C from 50 to 650 °C, with rate constants from plane-wave DFT: rev-vdW-DF2's structures and vibrations, and each functional's single points. Doses are 10 Pa of the precursor for 2 s and 100 Pa of each co-reactant for 10 s. optB88-vdW is close kin to rev-vdW-DF2, and RPBE has no dispersion, which can give a molecule a false barrier to landing. The model has only the film's own surface and buries free carbon only where a quantity says so, so it can miss the decomposition that ends a real window. It assumes that by-products never return, so that an uphill cycle can run, that a dose of Si or B limits itself, and that just one layer of a compound film can react in a cycle, and mixes freely. It also assumes that H and a co-reactant's own species don't crowd the precursor's, though in DFT's layers they do. Many windows rest on that, so a note gives rev-vdW-DF2's value with shared crowding where it differs. Each cycle has its own list of steps, whose choice can change a carbon-bearing precursor's growth hundreds of times, and decide whether there is any. A full layer can jam, since a step's products need their whole size in it, which can give a false lack of growth. Growth can be very sensitive to those sizes: making one residue 7% smaller cut one cycle's a hundredfold, and giving fragments that differ only in H their own sizes, in place of one, moved some onsets by over 200 K, in several functionals alike. Growth counts as the film's where it's near its composition, the precursor doesn't go on depositing with its residues, and no one foreign solid stays favoured, with over one atom a nm² of its foreign elements on the face, through all the doses (in unlimited growth, the precursor's) of the last cycle, or of most of the last ones where they swing. One usually is after some dose, so a real film may be impure. Growth doesn't count as self-limited where a longer dose of the precursor, or of a co-reactant with Al or Zn, was found to raise the deposit steeply, to several layers. All four functionals put every checked deposition from a halide, a carbonyl or RuO4 too far uphill, by about half of its enthalpy's mean size, so a lack of growth, or etching, may be false even where they agree. This model missed our pass mark against published processes (70% of each outcome right, and temperatures within 50 K, better than guessing their median and 75% in order). So did an earlier version, whose cases guided its changes. It ran at its own doses, on flat faces, and is fitted to no case, but wasn't built blind to any. Growth counted, self-limited or not, at any temperature that the paper tried, unless one foreign solid stayed favoured. The figures are rev-vdW-DF2's. Its new cases are too few for a pass. Of 6 processes that grew the metal, it grew it in 3, but all of those are just old cases with one more dose. In 6 that grew an oxide or a nitride, it grew no metal, but nothing else either. For 7 precursors, its temperatures of decomposition were a mean 219 K from the published ones (42% of the absolute temperature; +162 K with its sign), or 120 K (23%; +40 K) if their carbon can become graphite, against 85 K for guessing their median. Many of the published ones are only upper bounds, and one is disputed. On the old cases, which are no test of the changes, it grew the metal in 19 of the 24 that did (RPBE in 4, and rev-vdW-DF2 in 2 if every adsorbate crowds every other), and wrongly in 3 of the 11 that didn't. It was off by 78 K (16%; +58 K) in 18 lowest reported temperatures of growth, against 47 K for guessing, and by 267 K (50%; +255 K) in 8 of decomposition, or 126 K (24%; +37 K) with graphite, against 86 K. Temperatures outside 50 to 650 °C count as those ends, and without graphite 9 of the 15 precursors didn't decompose below 650 °C. Most of the processes that grew the metal burn the ligands of Ru, Rh or Ir, and none confirms the model's growth from a chloride, or of a silicide or an aluminide. The model also missed our pass mark on published processes for Co, Cu, Ni, Pt, W and four nitrides, with no silicide or aluminide among them. They were listed beforehand, but the model was then changed after runs on closely related cycles, and a few weren't calculated. In rev-vdW-DF2 it grew the metal in 13 of 15 that did (7 if every adsorbate crowds every other, and 4 in RPBE), though two of those were only a Cu precursor's own decomposition. The count stayed at 13 until more of nitrogen's steps were added, which made it 14, but that came after these results had been seen, so the gain is no test. It grew the metal in just 2 of 12 more that had been set aside as poorer tests. It grew a conducting nitride in 2 of 10 that did, and only from 450 °C. Of 28 that gave an oxide, another nitride or nothing, it wrongly grew the conductor in 11 (4 with that crowding), and nothing in 14. With O₂ or O₃ as the only co-reactant, all 12 processes of Co, Cu, Ni and W really gave oxides, but it gave the metal in 7. It was off by a mean 122 K (23% of the absolute temperature; +89 K with its sign) in 11 lowest reported temperatures of growth, most of all on the nitrides, against 79 K for guessing their median. In 11 temperatures of decomposition, many only bounds and none on Cu or Ni, it was off by 264 K (51%; +264 K), or 135 K (26%; +84 K) with graphite, against 66 K. Those figures count as 650 °C the 2 that didn't grow below that, and the 7 that didn't decompose (1 with graphite)."], "members": [{"member": "RuAl(100)", "note": "No temperature can be given in RPBE. Any metal from the precursor by itself grows at this compound face's rates, though it would soon cover the face, so such growth may be false. The precursor's carbon has no sink in the model's main runs, so any that stays shuts the face, and limits the growth by assumption. A lack of deposition by the precursor alone, or a window's upper end, is therefore no sign that it's stable. In the other limit, if its carbon can also become graphite with no barrier, which may be too easy, the precursor alone first goes on depositing at 425 °C in rev-vdW-DF2. Only bare C atoms and chains become graphite, so any other fragments can jam the face, and delay that by over 100 K.", "rev-vdW-DF2": 698.0, "r²SCAN+rVV10": 773.0, "optB88-vdW": 698.0}, {"member": "RuAl(110)", "note": "Any metal from the precursor by itself grows at this compound face's rates, though it would soon cover the face, so such growth may be false. The precursor's carbon has no sink in the model's main runs, so any that stays shuts the face, and limits the growth by assumption. A lack of deposition by the precursor alone, or a window's upper end, is therefore no sign that it's stable. In the other limit, if its carbon can also become graphite with no barrier, which may be too easy, the precursor alone first goes on depositing at 175 °C in rev-vdW-DF2. Only bare C atoms and chains become graphite, so any other fragments can jam the face, and delay that by over 100 K.", "rev-vdW-DF2": 448.0, "r²SCAN+rVV10": 473.0, "optB88-vdW": 423.0, "RPBE": 448.0}], "agreement": {"margin": 25.0, "all methods but RPBE": {"on_each_member's_sign": {"agree": 2, "disagree": 0}, "on_each_pair's_order": {"agree": 1, "disagree": 0}}, "all methods": {"on_each_member's_sign": {"agree": 2, "disagree": 0}, "on_each_pair's_order": {"agree": 1, "disagree": 0}}, "r²SCAN+rVV10 against rev-vdW-DF2": {"on_each_member's_sign": {"agree": 2, "disagree": 0}, "on_each_pair's_order": {"agree": 1, "disagree": 0}, "mean_difference": 50.0, "mean_absolute_difference_as_percent_of_the_mean_size": 8.7, "mean_absolute_difference_in_changes_between_members_as_percent_of_their_mean_size": 20.0}, "optB88-vdW against rev-vdW-DF2": {"on_each_member's_sign": {"agree": 2, "disagree": 0}, "on_each_pair's_order": {"agree": 1, "disagree": 0}, "mean_difference": -12.5, "mean_absolute_difference_as_percent_of_the_mean_size": 2.2, "mean_absolute_difference_in_changes_between_members_as_percent_of_their_mean_size": 10.0}}}, {"quantity": "the width of the film's window of self-limited growth up to 400 °C, in K (25 for each temperature in it)", "methods_and_checks": ["Our own mean-field simulations of thermal ALD on one face of the film, every 25 °C from 50 to 650 °C, with rate constants from plane-wave DFT: rev-vdW-DF2's structures and vibrations, and each functional's single points. Doses are 10 Pa of the precursor for 2 s and 100 Pa of each co-reactant for 10 s. optB88-vdW is close kin to rev-vdW-DF2, and RPBE has no dispersion, which can give a molecule a false barrier to landing. The model has only the film's own surface and buries free carbon only where a quantity says so, so it can miss the decomposition that ends a real window. It assumes that by-products never return, so that an uphill cycle can run, that a dose of Si or B limits itself, and that just one layer of a compound film can react in a cycle, and mixes freely. It also assumes that H and a co-reactant's own species don't crowd the precursor's, though in DFT's layers they do. Many windows rest on that, so a note gives rev-vdW-DF2's value with shared crowding where it differs. Each cycle has its own list of steps, whose choice can change a carbon-bearing precursor's growth hundreds of times, and decide whether there is any. A full layer can jam, since a step's products need their whole size in it, which can give a false lack of growth. Growth can be very sensitive to those sizes: making one residue 7% smaller cut one cycle's a hundredfold, and giving fragments that differ only in H their own sizes, in place of one, moved some onsets by over 200 K, in several functionals alike. Growth counts as the film's where it's near its composition, the precursor doesn't go on depositing with its residues, and no one foreign solid stays favoured, with over one atom a nm² of its foreign elements on the face, through all the doses (in unlimited growth, the precursor's) of the last cycle, or of most of the last ones where they swing. One usually is after some dose, so a real film may be impure. Growth doesn't count as self-limited where a longer dose of the precursor, or of a co-reactant with Al or Zn, was found to raise the deposit steeply, to several layers. All four functionals put every checked deposition from a halide, a carbonyl or RuO4 too far uphill, by about half of its enthalpy's mean size, so a lack of growth, or etching, may be false even where they agree. This model missed our pass mark against published processes (70% of each outcome right, and temperatures within 50 K, better than guessing their median and 75% in order). So did an earlier version, whose cases guided its changes. It ran at its own doses, on flat faces, and is fitted to no case, but wasn't built blind to any. Growth counted, self-limited or not, at any temperature that the paper tried, unless one foreign solid stayed favoured. The figures are rev-vdW-DF2's. Its new cases are too few for a pass. Of 6 processes that grew the metal, it grew it in 3, but all of those are just old cases with one more dose. In 6 that grew an oxide or a nitride, it grew no metal, but nothing else either. For 7 precursors, its temperatures of decomposition were a mean 219 K from the published ones (42% of the absolute temperature; +162 K with its sign), or 120 K (23%; +40 K) if their carbon can become graphite, against 85 K for guessing their median. Many of the published ones are only upper bounds, and one is disputed. On the old cases, which are no test of the changes, it grew the metal in 19 of the 24 that did (RPBE in 4, and rev-vdW-DF2 in 2 if every adsorbate crowds every other), and wrongly in 3 of the 11 that didn't. It was off by 78 K (16%; +58 K) in 18 lowest reported temperatures of growth, against 47 K for guessing, and by 267 K (50%; +255 K) in 8 of decomposition, or 126 K (24%; +37 K) with graphite, against 86 K. Temperatures outside 50 to 650 °C count as those ends, and without graphite 9 of the 15 precursors didn't decompose below 650 °C. Most of the processes that grew the metal burn the ligands of Ru, Rh or Ir, and none confirms the model's growth from a chloride, or of a silicide or an aluminide. The model also missed our pass mark on published processes for Co, Cu, Ni, Pt, W and four nitrides, with no silicide or aluminide among them. They were listed beforehand, but the model was then changed after runs on closely related cycles, and a few weren't calculated. In rev-vdW-DF2 it grew the metal in 13 of 15 that did (7 if every adsorbate crowds every other, and 4 in RPBE), though two of those were only a Cu precursor's own decomposition. The count stayed at 13 until more of nitrogen's steps were added, which made it 14, but that came after these results had been seen, so the gain is no test. It grew the metal in just 2 of 12 more that had been set aside as poorer tests. It grew a conducting nitride in 2 of 10 that did, and only from 450 °C. Of 28 that gave an oxide, another nitride or nothing, it wrongly grew the conductor in 11 (4 with that crowding), and nothing in 14. With O₂ or O₃ as the only co-reactant, all 12 processes of Co, Cu, Ni and W really gave oxides, but it gave the metal in 7. It was off by a mean 122 K (23% of the absolute temperature; +89 K with its sign) in 11 lowest reported temperatures of growth, most of all on the nitrides, against 79 K for guessing their median. In 11 temperatures of decomposition, many only bounds and none on Cu or Ni, it was off by 264 K (51%; +264 K), or 135 K (26%; +84 K) with graphite, against 66 K. Those figures count as 650 °C the 2 that didn't grow below that, and the 7 that didn't decompose (1 with graphite)."], "members": [{"member": "RuAl(100)", "note": "Any metal from the precursor by itself grows at this compound face's rates, though it would soon cover the face, so such growth may be false. The precursor's carbon has no sink in the model's main runs, so any that stays shuts the face, and limits the growth by assumption. A lack of deposition by the precursor alone, or a window's upper end, is therefore no sign that it's stable. In the other limit, if its carbon can also become graphite with no barrier, which may be too easy, the precursor alone first goes on depositing at 425 °C in rev-vdW-DF2. Only bare C atoms and chains become graphite, so any other fragments can jam the face, and delay that by over 100 K.", "rev-vdW-DF2": 0.0, "r²SCAN+rVV10": 0.0, "optB88-vdW": 0.0, "RPBE": 0.0}, {"member": "RuAl(110)", "note": "Any metal from the precursor by itself grows at this compound face's rates, though it would soon cover the face, so such growth may be false. The precursor's carbon has no sink in the model's main runs, so any that stays shuts the face, and limits the growth by assumption. A lack of deposition by the precursor alone, or a window's upper end, is therefore no sign that it's stable. In the other limit, if its carbon can also become graphite with no barrier, which may be too easy, the precursor alone first goes on depositing at 175 °C in rev-vdW-DF2. Only bare C atoms and chains become graphite, so any other fragments can jam the face, and delay that by over 100 K.", "rev-vdW-DF2": 0.0, "r²SCAN+rVV10": 0.0, "optB88-vdW": 0.0, "RPBE": 0.0}], "agreement": {"margin": 25.0, "all methods but RPBE": {"on_each_member's_sign": {"agree": 0, "disagree": 0, "too_close_to_tell": 2}, "on_each_pair's_order": {"agree": 0, "disagree": 0, "too_close_to_tell": 1}}, "all methods": {"on_each_member's_sign": {"agree": 0, "disagree": 0, "too_close_to_tell": 2}, "on_each_pair's_order": {"agree": 0, "disagree": 0, "too_close_to_tell": 1}}, "r²SCAN+rVV10 against rev-vdW-DF2": {"on_each_member's_sign": {"agree": 0, "disagree": 0, "too_close_to_tell": 2}, "on_each_pair's_order": {"agree": 0, "disagree": 0, "too_close_to_tell": 1}, "mean_difference": 0.0, "mean_absolute_difference_as_percent_of_the_mean_size": null, "mean_absolute_difference_in_changes_between_members_as_percent_of_their_mean_size": null}, "optB88-vdW against rev-vdW-DF2": {"on_each_member's_sign": {"agree": 0, "disagree": 0, "too_close_to_tell": 2}, "on_each_pair's_order": {"agree": 0, "disagree": 0, "too_close_to_tell": 1}, "mean_difference": 0.0, "mean_absolute_difference_as_percent_of_the_mean_size": null, "mean_absolute_difference_in_changes_between_members_as_percent_of_their_mean_size": null}, "RPBE against rev-vdW-DF2": {"on_each_member's_sign": {"agree": 0, "disagree": 0, "too_close_to_tell": 2}, "on_each_pair's_order": {"agree": 0, "disagree": 0, "too_close_to_tell": 1}, "mean_difference": 0.0, "mean_absolute_difference_as_percent_of_the_mean_size": null, "mean_absolute_difference_in_changes_between_members_as_percent_of_their_mean_size": null}}}]}